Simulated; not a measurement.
{"series": "Ordered monolayers: R = 1H,1H,2H,2H-perfluorodecyl; hydroxylated monoclinic HfO₂(001), with 7.6 bridging OH per nm²; 2.53 molecules per nm²", "what_changes": "the head", "about": "These values are gathered from the members' own records, and the series may have further members that aren't given here. A pair of members is compared in the methods that have both. The methods disagree on it if two put it in opposite orders, each by more than any stated margin, and it's otherwise too close to tell if one is within that margin. Signs are counted likewise. A percentage is null where the mean size is within the margin. Agreement between methods doesn't show that they're right.", "quantities": [{"quantity": "the energy of the equation, per molecule, in eV", "methods_and_checks": ["Plane-wave PAW DFT in VASP 6.6.1, at 0 K with no vibrations. rev-vdW-DF2 relaxed the structures, and r²SCAN+rVV10, optB88-vdW and BEEF-vdW are single points on those. These calculations missed our marks against measured monolayers, as their changes of work function are off by 69 to 87%, mostly too negative, and their energies are unchecked. A second, harder search of 55 random layers found a packing over 0.1 eV lower for 3 of them, by up to 0.3 eV (16%). It moved their changes of work function, which depend strongly on the packing, by about 0.14 eV (12%) on average, and by up to 1.6 eV."], "members": [{"member": "O–H* + R–Si(OH)₃ → O–Si(OH)₂R* + H₂O", "rev-vdW-DF2": -1.64, "r²SCAN+rVV10": -1.86, "optB88-vdW": -2.12, "BEEF-vdW": -1.37}, {"member": "O–H* + R–SiMe₂(NMe₂) → O–SiMe₂R* + HNMe₂", "rev-vdW-DF2": -1.33, "r²SCAN+rVV10": -1.55, "optB88-vdW": -1.86, "BEEF-vdW": -1.28}], "agreement": {"margin": 0.1, "all methods": {"on_each_member's_sign": {"agree": 2, "disagree": 0}, "on_each_pair's_order": {"agree": 0, "disagree": 0, "too_close_to_tell": 1}}, "r²SCAN+rVV10 against rev-vdW-DF2": {"on_each_member's_sign": {"agree": 2, "disagree": 0}, "on_each_pair's_order": {"agree": 1, "disagree": 0}, "mean_difference": -0.22, "mean_absolute_difference_as_percent_of_the_mean_size": 14.8, "mean_absolute_difference_in_changes_between_members_as_percent_of_their_mean_size": 0.0}, "optB88-vdW against rev-vdW-DF2": {"on_each_member's_sign": {"agree": 2, "disagree": 0}, "on_each_pair's_order": {"agree": 1, "disagree": 0}, "mean_difference": -0.505, "mean_absolute_difference_as_percent_of_the_mean_size": 34.0, "mean_absolute_difference_in_changes_between_members_as_percent_of_their_mean_size": 16.1}, "BEEF-vdW against rev-vdW-DF2": {"on_each_member's_sign": {"agree": 2, "disagree": 0}, "on_each_pair's_order": {"agree": 0, "disagree": 0, "too_close_to_tell": 1}, "mean_difference": 0.16, "mean_absolute_difference_as_percent_of_the_mean_size": 10.8, "mean_absolute_difference_in_changes_between_members_as_percent_of_their_mean_size": 71.0}}}, {"quantity": "the change of work function, in eV", "methods_and_checks": ["Plane-wave PAW DFT in VASP 6.6.1, at 0 K with no vibrations. rev-vdW-DF2 relaxed the structures, and r²SCAN+rVV10, optB88-vdW and BEEF-vdW are single points on those. These calculations missed our marks against measured monolayers, as their changes of work function are off by 69 to 87%, mostly too negative, and their energies are unchecked. A second, harder search of 55 random layers found a packing over 0.1 eV lower for 3 of them, by up to 0.3 eV (16%). It moved their changes of work function, which depend strongly on the packing, by about 0.14 eV (12%) on average, and by up to 1.6 eV."], "members": [{"member": "O–H* + R–Si(OH)₃ → O–Si(OH)₂R* + H₂O", "rev-vdW-DF2": 0.41, "r²SCAN+rVV10": 0.45, "optB88-vdW": 0.42, "BEEF-vdW": 0.47}, {"member": "O–H* + R–SiMe₂(NMe₂) → O–SiMe₂R* + HNMe₂", "rev-vdW-DF2": 0.48, "r²SCAN+rVV10": 0.51, "optB88-vdW": 0.49, "BEEF-vdW": 0.52}], "agreement": {"margin": 0.3, "all methods": {"on_each_member's_sign": {"agree": 2, "disagree": 0}, "on_each_pair's_order": {"agree": 0, "disagree": 0, "too_close_to_tell": 1}}, "r²SCAN+rVV10 against rev-vdW-DF2": {"on_each_member's_sign": {"agree": 2, "disagree": 0}, "on_each_pair's_order": {"agree": 0, "disagree": 0, "too_close_to_tell": 1}, "mean_difference": 0.035, "mean_absolute_difference_as_percent_of_the_mean_size": 7.9, "mean_absolute_difference_in_changes_between_members_as_percent_of_their_mean_size": null}, "optB88-vdW against rev-vdW-DF2": {"on_each_member's_sign": {"agree": 2, "disagree": 0}, "on_each_pair's_order": {"agree": 0, "disagree": 0, "too_close_to_tell": 1}, "mean_difference": 0.01, "mean_absolute_difference_as_percent_of_the_mean_size": 2.2, "mean_absolute_difference_in_changes_between_members_as_percent_of_their_mean_size": null}, "BEEF-vdW against rev-vdW-DF2": {"on_each_member's_sign": {"agree": 2, "disagree": 0}, "on_each_pair's_order": {"agree": 0, "disagree": 0, "too_close_to_tell": 1}, "mean_difference": 0.05, "mean_absolute_difference_as_percent_of_the_mean_size": 11.2, "mean_absolute_difference_in_changes_between_members_as_percent_of_their_mean_size": null}}}]}